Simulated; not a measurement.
{"material": "P6₃/mmc CaIn₂P₂(0001) on I4/mmm Li₂CN₂(101)", "family": "junctions of semiconductors and insulators", "design": {"substrate": "Li2CN2", "film": "CaIn2P2", "fit": 1}, "method": "One abrupt interface between two stoichiometric slabs in vacuum, at 0 K, with the film strained to the substrate. Indices are on the axes of each space group's standard setting. Each crystal was relaxed beforehand in r²SCAN+rVV10 in VASP. The learned potential PET-MAD ranked its faces and endings, and with D3 chose the arrangement, and but for magnetic metals and some other magnets set the film's thinning and inner displacements and each slab's far face, which DFT holds as they are. r²SCAN+rVV10 in our DFT code (PAW, 480 eV, dipole correction) relaxed up to 6 Å on each side of the interface, and the same atoms of each slab alone, for up to three pairs of endings. The values are those of the pair with the highest work of separation less the cost of its two cuts, which is the potential's less what the bare slabs gain in DFT. Band edges are those of the unstrained bulk crystals in HSE06, plus any spin–orbit shift from r²SCAN in VASP, lined up by the atoms' potentials in each slab's middle, and followed to the interface along any field there.", "check_against_measurements": {"summary": "The valence offsets were compared with published measurements on 103 pairs, whatever face was measured, and the conduction offsets on 40, many of them derived from measured gaps. They were 0.91 and 0.93 eV off (root mean square). Half of the valence offsets were within 0.38 eV, but 19 missed by over 1 eV, and the worst by 3.9 eV. Sorted afterwards, those with a face that is said to be made neutral by a partly filled plane, or with a warning of a field, did no better than predicting no change, and those with a gap of over 6 eV were about 1.2 eV off. The work and the dipole are unchecked. About a fifth of the library was added after this comparison: most of its magnets, ordered alloys and semimetals, every crystal of over 24 atoms, and those with Pr, Nd or a noble gas.", "properties": {"valence offset": {"bar": "missed, with a mean error in a change of 0.92 eV, against a bar of 0.35 and 1.76 for predicting no change", "least_change_taken_as_resolved": "0.95 eV"}, "conduction offset": {"bar": "missed, with a mean error in a change of 0.70 eV, against a bar of 0.35 and 1.42 for predicting no change", "least_change_taken_as_resolved": "0.95 eV"}}}, "known_limit": "Our DFT code often warns that a k-mesh, which is shifted off Γ, lacks the crystal's symmetry. For 107 bulk crystals with that warning, the HSE06 gaps were within 0.1 eV of VASP's. Its effect on the slabs is untested.", "warnings": ["Nothing tests how far the two crystals would react in time, or whether this interface could be grown. Other faces, endings or oxygen contents can give very different values."], "caution": "Some of these results are doubtful; see the notes after them.", "substrate": {"formula": "Li2CN2", "space_group": "I4/mmm", "lattice_lengths_A": [3.635, 3.635, 8.727], "face": "(101)", "cells_in_the_ending": 1, "outer_planes_before_relaxing": "Li, N at 0.4 Å, C at 0.8 Å, N at 1.3 Å", "on_the_relaxed_bare_face": "each element's outermost atom lies at a depth of 0.0 Å for Li, 0.3 Å for N and 0.7 Å for C", "hse06_gap_eV": 4.92, "r2scan_rvv10_gap_without_spin_orbit_coupling_eV": 3.94, "spin_orbit_coupling_included": false, "bare_ionisation_energy_eV": 5.17, "bare_electron_affinity_eV": 0.25}, "film": {"formula": "CaIn2P2", "space_group": "P6_3/mmc", "lattice_lengths_A": [4.036, 4.036, 17.422], "face": "(0001)", "cells_in_the_ending": 1, "outer_planes_before_relaxing": "In, P at 1.2 Å, Ca at 3.0 Å", "on_the_relaxed_bare_face": "each element's outermost atom lies at a depth of 0.0 Å for In, 1.5 Å for P and 3.3 Å for Ca", "note": "The lattice lengths are the unstrained crystal's, and the bare levels the strained film's.", "hse06_gap_eV": 1.14, "r2scan_rvv10_gap_without_spin_orbit_coupling_eV": 0.86, "spin_orbit_coupling_included": true, "bare_ionisation_energy_eV": 4.65, "bare_electron_affinity_eV": 3.5}, "fit": "6 cells of CaIn₂P₂(0001) on 5 of Li₂CN₂(101), with [1-100] along [1-3-1], in 85.9 Å² and 240 atoms; the film is strained by +4.6% and −3.0% in the plane and −0.3% along its normal", "values": {"valence_offset_eV": 2.78, "conduction_offset_eV": -1.0, "work_of_separation_J_per_m2": 0.62, "shortest_distance_across_A": 2.3, "interface_dipole_eV": 2.25, "alignment": "straddling (type I), with the lower conduction edge in CaIn₂P₂ and the higher valence edge in CaIn₂P₂"}, "standard_errors": {}, "definitions": {"valence_offset_eV": "The film's valence edge less the substrate's.", "conduction_offset_eV": "The film's conduction edge less the substrate's.", "work_of_separation_J_per_m2": "The energy to part the interface into two relaxed slabs, with the film still strained.", "shortest_distance_across_A": "The shortest distance between an atom of the substrate and one of the film.", "interface_dipole_eV": "How far joining raises the film's levels against the substrate's, from where a common vacuum level puts them."}, "search": ["the learned potential PET-MAD, with D3's dispersion, relaxed 32 placings, and has a work of separation of 0.58 J/m² for this one", "Li₂CN₂ ends, before relaxing and in one cell of its face, in Li, N at 0.4 Å, C at 0.8 Å, N at 1.3 Å", "CaIn₂P₂ ends, before relaxing and in one cell of its face, in In, P at 1.2 Å, Ca at 3.0 Å"], "other_endings": [], "bonding": "shortest distance across 2.30 Å (In–N, the film's atom first); contacts within 1.17 times their covalent radii and 0.7 Å of both atoms' shortest: In–N 3.5 per nm² at 2.30–2.35 Å, In–Li 5.8 per nm² at 2.77–3.09 Å", "structure": {"cell_A": [[5.453, 4.727, 0.0], [-7.27, 9.454, 0.0], [0.0, 0.0, 57.6]], "symbols": "Li N C N Li Li N C N Li Li N C N Li Li N C N Li Li N C N Li Li N C N Li Li N C N Li Li N C N Li Li N C N Li Li N C N Li Li N C N Li Li N C N Li Li N C N Li Li N C N Li Li N C N Li Li N C N Li Li N C N Li Li N C N Li Li N C N Li Li N C N Li Li N C N Li Li N C N Li Li N C N Li Li N C N Li Li N C N Li Li N C N Li Li N C N Li Li N C N Li Li N C N Li Li N C N Li In P Ca P In In P Ca P In In P Ca P In In P Ca P In In P Ca P In In P Ca P In In P Ca P In In P Ca P In In P Ca P In In P Ca P In In P Ca P In In P Ca P In In P Ca P In In P Ca P In In P Ca P In In P Ca P In In P Ca P In In P Ca P In", "substrate_atoms": 150, "positions_from_the_learned_potential_A": [[-1.82, 13.73, 6.85], [-5.45, 8.25, 7.14], [-5.45, 7.11, 7.56], [0.0, 10.68, 8.0], [-1.82, 9.85, 8.4], [-0.0, 10.59, 10.06], [-1.82, 9.72, 10.45], [-5.45, 8.59, 10.91], [-5.45, 7.45, 11.37], [-1.82, 11.3, 11.74], [-5.45, 7.27, 13.42], [-1.82, 11.12, 13.78], [-1.82, 9.99, 14.26], [-5.45, 8.85, 14.73], [-1.82, 12.7, 15.09], [-5.45, 8.67, 16.77], [-1.82, 12.52, 17.14], [-1.82, 11.38, 17.61], [-1.82, 10.25, 18.08], [-1.82, 14.1, 18.45], [-1.82, 10.07, 20.13], [-1.81, 13.87, 20.5], [-1.82, 12.77, 21.04], [-1.83, 11.67, 21.59], [0.0, 10.82, 21.86], [-1.84, 11.58, 23.62], [0.04, 10.78, 24.03], [-3.58, 9.58, 24.64], [-1.93, 13.12, 25.24], [-5.41, 7.6, 25.42], [0.0, 9.0, 6.85], [1.82, 8.25, 7.14], [1.82, 7.11, 7.56], [1.82, 5.96, 8.0], [0.0, 5.13, 8.4], [1.81, 5.87, 10.06], [-0.0, 5.0, 10.45], [1.82, 8.59, 10.91], [1.82, 7.45, 11.37], [0.0, 6.58, 11.74], [1.82, 7.27, 13.42], [0.0, 6.4, 13.78], [0.0, 5.26, 14.26], [1.82, 8.85, 14.73], [-0.0, 7.97, 15.09], [1.82, 8.67, 16.77], [0.0, 7.79, 17.14], [0.0, 6.66, 17.61], [0.0, 5.52, 18.08], [0.0, 9.37, 18.45], [0.0, 5.34, 20.13], [-0.0, 9.27, 20.52], [-0.01, 8.12, 20.93], [-0.01, 6.97, 21.35], [1.83, 6.13, 21.69], [0.03, 6.87, 23.36], [1.79, 6.12, 23.73], [-1.76, 4.98, 24.09], [0.21, 8.69, 25.31], [2.04, 7.63, 25.04], [-3.64, 9.0, 6.85], [-1.81, 8.25, 7.14], [-1.82, 7.11, 7.56], [-1.82, 5.96, 8.0], [-3.63, 5.13, 8.4], [-1.82, 5.87, 10.06], [-3.64, 5.0, 10.45], [-1.82, 8.59, 10.91], [-1.82, 7.45, 11.37], [-3.64, 6.58, 11.74], [-1.82, 7.27, 13.42], [-3.64, 6.4, 13.78], [-3.64, 5.26, 14.26], [-1.82, 8.85, 14.73], [-3.64, 7.97, 15.09], [-1.82, 8.67, 16.77], [-3.64, 7.79, 17.14], [-3.64, 6.66, 17.61], [-3.64, 5.52, 18.08], [-3.64, 9.37, 18.45], [-3.64, 5.34, 20.13], [-3.62, 9.21, 20.52], [-3.65, 8.09, 21.0], [-3.67, 6.97, 21.5], [-1.82, 6.12, 21.77], [-3.56, 6.94, 23.54], [-1.76, 6.19, 23.85], [0.13, 9.74, 24.66], [-3.53, 8.51, 25.28], [-1.57, 7.48, 25.38], [1.82, 4.28, 6.85], [3.64, 3.52, 7.14], [-3.63, 11.83, 7.56], [-3.64, 10.68, 8.0], [-5.45, 9.85, 8.4], [-3.64, 10.59, 10.06], [-5.45, 9.72, 10.45], [3.63, 3.86, 10.91], [-3.64, 12.18, 11.37], [1.82, 1.85, 11.74], [-3.64, 12.0, 13.42], [1.82, 1.67, 13.78], [-5.45, 9.99, 14.26], [3.64, 4.12, 14.73], [1.82, 3.25, 15.09], [3.64, 3.94, 16.77], [1.82, 3.07, 17.14], [1.82, 1.93, 17.61], [-5.45, 10.25, 18.08], [1.82, 4.64, 18.45], [-5.45, 10.07, 20.13], [1.81, 4.44, 20.53], [1.81, 3.3, 20.98], [1.81, 2.16, 21.43], [-3.63, 10.78, 21.82], [1.77, 1.99, 23.42], [-3.65, 10.61, 24.01], [5.36, 4.75, 24.61], [1.81, 3.73, 24.26], [3.34, 2.94, 25.14], [-1.82, 4.28, 6.85], [0.0, 3.52, 7.14], [0.0, 2.38, 7.56], [0.0, 1.23, 8.0], [3.64, 5.13, 8.4], [-0.0, 1.14, 10.06], [3.63, 5.0, 10.45], [-0.0, 3.86, 10.91], [-0.0, 2.73, 11.37], [3.64, 6.58, 11.74], [0.0, 2.55, 13.42], [3.64, 6.4, 13.78], [3.64, 5.26, 14.26], [0.0, 4.12, 14.73], [-1.82, 3.25, 15.09], [0.0, 3.94, 16.77], [-1.82, 3.07, 17.14], [3.64, 6.66, 17.61], [3.64, 5.52, 18.08], [-1.82, 4.64, 18.45], [3.64, 5.34, 20.13], [-1.83, 4.5, 20.52], [-1.79, 3.34, 20.93], [3.7, 6.92, 21.34], [-0.0, 1.29, 21.76], [3.63, 6.8, 23.35], [-0.05, 1.02, 23.93], [1.79, 4.92, 24.0], [-1.77, 3.78, 24.31], [0.0, 3.07, 24.86], [-5.14, 7.05, 50.75], [-1.87, 12.58, 49.52], [-5.53, 9.44, 47.79], [-5.26, 7.08, 45.98], [-1.97, 12.61, 44.82], [-1.97, 12.61, 42.03], [-5.26, 7.09, 40.87], [-5.56, 9.45, 39.08], [-1.91, 12.6, 37.3], [-5.2, 7.07, 36.14], [-5.2, 7.07, 33.35], [-1.91, 12.59, 32.19], [-5.57, 9.48, 30.45], [-5.27, 7.04, 28.21], [-2.03, 12.86, 27.55], [-2.71, 3.9, 50.75], [0.55, 9.43, 49.52], [-3.11, 6.28, 47.79], [-2.83, 3.93, 45.98], [0.46, 9.45, 44.82], [0.45, 9.46, 42.03], [-2.84, 3.94, 40.87], [-3.13, 6.29, 39.08], [0.51, 9.45, 37.3], [-2.78, 3.92, 36.14], [-2.77, 3.92, 33.35], [0.52, 9.44, 32.19], [-3.11, 6.24, 30.37], [-2.82, 3.89, 28.65], [0.5, 9.24, 27.55], [-1.2, 7.84, 50.75], [-3.38, 8.64, 49.52], [-1.59, 10.22, 47.79], [-1.32, 7.87, 45.98], [-3.48, 8.67, 44.82], [-3.49, 8.67, 42.03], [-1.32, 7.88, 40.87], [-1.62, 10.23, 39.08], [-3.43, 8.66, 37.3], [-1.26, 7.86, 36.14], [-1.26, 7.85, 33.35], [-3.42, 8.65, 32.19], [-1.64, 10.24, 30.41], [-1.36, 7.87, 28.6], [-3.46, 8.77, 27.56], [-0.29, 0.75, 50.75], [2.98, 6.28, 49.52], [-0.69, 3.13, 47.79], [-0.41, 0.78, 45.98], [2.88, 6.3, 44.82], [2.87, 6.31, 42.03], [-0.41, 0.79, 40.87], [-0.71, 3.14, 39.08], [2.93, 6.29, 37.3], [-0.35, 0.77, 36.14], [-0.35, 0.76, 33.35], [2.94, 6.29, 32.19], [-0.73, 3.16, 30.43], [-0.45, 0.79, 28.83], [2.8, 6.12, 27.36], [1.23, 4.69, 50.75], [-0.96, 5.49, 49.52], [0.83, 7.07, 47.79], [1.11, 4.72, 45.98], [-1.06, 5.52, 44.82], [-1.06, 5.52, 42.03], [1.1, 4.72, 40.87], [0.81, 7.08, 39.08], [-1.0, 5.51, 37.3], [1.16, 4.71, 36.14], [1.17, 4.7, 33.35], [-1.0, 5.5, 32.19], [0.82, 7.05, 30.4], [1.05, 4.7, 28.9], [-0.93, 5.35, 27.27], [-3.62, 10.99, 50.75], [1.46, 2.34, 49.52], [3.25, 3.92, 47.79], [-3.74, 11.02, 45.98], [1.36, 2.36, 44.82], [1.36, 2.37, 42.03], [-3.75, 11.03, 40.87], [3.23, 3.93, 39.08], [1.42, 2.36, 37.3], [-3.69, 11.01, 36.14], [-3.68, 11.01, 33.35], [1.42, 2.35, 32.19], [3.19, 3.94, 30.44], [-3.77, 11.13, 28.42], [1.12, 2.48, 27.36]], "relaxed_positions_A": [[-1.82, 13.73, 6.85], [-5.45, 8.25, 7.14], [-5.45, 7.11, 7.56], [0.0, 10.68, 8.0], [-1.82, 9.85, 8.4], [-0.0, 10.59, 10.06], [-1.82, 9.72, 10.45], [-5.45, 8.59, 10.91], [-5.45, 7.45, 11.37], [-1.82, 11.3, 11.74], [-5.45, 7.27, 13.42], [-1.82, 11.12, 13.78], [-1.82, 9.99, 14.26], [-5.45, 8.85, 14.73], [-1.82, 12.7, 15.09], [-5.45, 8.67, 16.77], [-1.82, 12.52, 17.14], [-1.82, 11.38, 17.61], [-1.82, 10.25, 18.08], [-1.82, 14.1, 18.45], [-1.82, 10.07, 20.13], [-1.81, 13.86, 20.48], [-1.82, 12.77, 21.03], [-1.83, 11.67, 21.59], [0.0, 10.82, 21.89], [-1.85, 11.59, 23.66], [0.05, 10.82, 24.03], [-3.59, 9.59, 24.62], [-1.94, 13.08, 25.22], [-5.41, 7.61, 25.44], [0.0, 9.0, 6.85], [1.82, 8.25, 7.14], [1.82, 7.11, 7.56], [1.82, 5.96, 8.0], [0.0, 5.13, 8.4], [1.81, 5.87, 10.06], [-0.0, 5.0, 10.45], [1.82, 8.59, 10.91], [1.82, 7.45, 11.37], [0.0, 6.58, 11.74], [1.82, 7.27, 13.42], [0.0, 6.4, 13.78], [0.0, 5.26, 14.26], [1.82, 8.85, 14.73], [0.0, 7.97, 15.09], [1.82, 8.67, 16.77], [0.0, 7.79, 17.14], [0.0, 6.66, 17.61], [0.0, 5.52, 18.08], [0.0, 9.37, 18.45], [0.0, 5.34, 20.13], [-0.0, 9.28, 20.51], [-0.01, 8.12, 20.92], [-0.01, 6.97, 21.33], [1.83, 6.13, 21.69], [0.04, 6.93, 23.39], [1.79, 6.14, 23.7], [-1.77, 5.0, 24.02], [0.23, 8.71, 25.3], [2.07, 7.63, 25.06], [-3.64, 9.0, 6.85], [-1.81, 8.25, 7.14], [-1.82, 7.11, 7.56], [-1.82, 5.96, 8.0], [-3.63, 5.13, 8.4], [-1.82, 5.87, 10.06], [-3.64, 5.0, 10.45], [-1.82, 8.59, 10.91], [-1.82, 7.45, 11.37], [-3.64, 6.58, 11.74], [-1.82, 7.27, 13.42], [-3.64, 6.4, 13.78], [-3.64, 5.26, 14.26], [-1.82, 8.85, 14.73], [-3.64, 7.97, 15.09], [-1.82, 8.67, 16.77], [-3.64, 7.79, 17.14], [-3.64, 6.66, 17.61], [-3.64, 5.52, 18.08], [-3.64, 9.37, 18.45], [-3.64, 5.34, 20.13], [-3.62, 9.22, 20.51], [-3.65, 8.1, 20.99], [-3.67, 6.97, 21.49], [-1.83, 6.13, 21.77], [-3.56, 6.98, 23.58], [-1.75, 6.22, 23.83], [0.14, 9.77, 24.66], [-3.52, 8.52, 25.26], [-1.52, 7.45, 25.45], [1.82, 4.28, 6.85], [3.64, 3.52, 7.14], [-3.63, 11.83, 7.56], [-3.64, 10.68, 8.0], [-5.45, 9.85, 8.4], [-3.64, 10.59, 10.06], [-5.45, 9.72, 10.45], [3.63, 3.86, 10.91], [-3.64, 12.18, 11.37], [1.82, 1.85, 11.74], [-3.64, 12.0, 13.42], [1.82, 1.67, 13.78], [-5.45, 9.99, 14.26], [3.64, 4.12, 14.73], [1.82, 3.25, 15.09], [3.64, 3.94, 16.77], [1.82, 3.07, 17.14], [1.82, 1.93, 17.61], [-5.45, 10.25, 18.08], [1.82, 4.64, 18.45], [-5.45, 10.07, 20.13], [1.81, 4.44, 20.51], [1.81, 3.3, 20.96], [1.8, 2.15, 21.41], [-3.63, 10.8, 21.84], [1.73, 1.95, 23.43], [-3.66, 10.62, 23.98], [5.36, 4.69, 24.56], [1.77, 3.74, 24.14], [3.25, 2.97, 25.17], [-1.82, 4.28, 6.85], [0.0, 3.52, 7.14], [0.0, 2.38, 7.56], [0.0, 1.23, 8.0], [3.64, 5.13, 8.4], [-0.0, 1.14, 10.06], [3.63, 5.0, 10.45], [-0.0, 3.86, 10.91], [0.0, 2.73, 11.37], [3.64, 6.58, 11.74], [0.0, 2.55, 13.42], [3.64, 6.4, 13.78], [3.64, 5.26, 14.26], [0.0, 4.12, 14.73], [-1.82, 3.25, 15.09], [0.0, 3.94, 16.77], [-1.82, 3.07, 17.14], [3.64, 6.66, 17.61], [3.64, 5.52, 18.08], [-1.82, 4.64, 18.45], [3.64, 5.34, 20.13], [-1.83, 4.5, 20.51], [-1.79, 3.34, 20.92], [3.7, 6.91, 21.32], [-0.0, 1.27, 21.77], [3.66, 6.77, 23.36], [-0.05, 0.95, 23.85], [1.78, 4.93, 23.93], [-1.78, 3.79, 24.2], [-0.0, 3.18, 24.93], [-5.14, 7.02, 50.76], [-1.87, 12.55, 49.53], [-5.54, 9.41, 47.8], [-5.26, 7.05, 45.99], [-1.97, 12.58, 44.83], [-1.98, 12.58, 42.04], [-5.26, 7.06, 40.88], [-5.56, 9.42, 39.09], [-1.92, 12.57, 37.31], [-5.2, 7.04, 36.14], [-5.2, 7.04, 33.36], [-1.91, 12.56, 32.2], [-5.57, 9.49, 30.45], [-5.27, 7.03, 28.15], [-2.05, 12.82, 27.55], [-2.72, 3.87, 50.76], [0.55, 9.4, 49.53], [-3.11, 6.26, 47.8], [-2.84, 3.9, 45.99], [0.45, 9.43, 44.83], [0.45, 9.43, 42.04], [-2.84, 3.91, 40.88], [-3.14, 6.26, 39.09], [0.51, 9.42, 37.31], [-2.78, 3.89, 36.14], [-2.78, 3.89, 33.36], [0.51, 9.41, 32.2], [-3.1, 6.21, 30.37], [-2.82, 3.86, 28.65], [0.51, 9.23, 27.56], [-1.2, 7.81, 50.76], [-3.39, 8.61, 49.53], [-1.6, 10.19, 47.8], [-1.32, 7.84, 45.99], [-3.49, 8.64, 44.83], [-3.49, 8.64, 42.04], [-1.33, 7.85, 40.88], [-1.62, 10.2, 39.09], [-3.43, 8.63, 37.31], [-1.27, 7.83, 36.14], [-1.26, 7.82, 33.36], [-3.43, 8.62, 32.2], [-1.64, 10.2, 30.43], [-1.35, 7.84, 28.57], [-3.43, 8.75, 27.55], [-0.29, 0.72, 50.76], [2.97, 6.25, 49.53], [-0.69, 3.1, 47.8], [-0.41, 0.75, 45.99], [2.87, 6.27, 44.83], [2.87, 6.28, 42.04], [-0.42, 0.76, 40.88], [-0.71, 3.11, 39.09], [2.93, 6.26, 37.31], [-0.36, 0.74, 36.14], [-0.35, 0.73, 33.36], [2.94, 6.26, 32.2], [-0.74, 3.13, 30.42], [-0.46, 0.76, 28.81], [2.79, 6.08, 27.3], [1.22, 4.66, 50.76], [-0.96, 5.46, 49.53], [0.83, 7.04, 47.8], [1.1, 4.69, 45.99], [-1.06, 5.49, 44.83], [-1.07, 5.49, 42.04], [1.1, 4.69, 40.88], [0.8, 7.05, 39.09], [-1.01, 5.48, 37.31], [1.16, 4.68, 36.14], [1.16, 4.67, 33.36], [-1.0, 5.47, 32.2], [0.82, 7.01, 30.39], [1.06, 4.65, 28.88], [-0.89, 5.28, 27.22], [-3.63, 10.96, 50.76], [1.46, 2.31, 49.53], [3.25, 3.89, 47.8], [-3.75, 10.99, 45.99], [1.36, 2.34, 44.83], [1.36, 2.34, 42.04], [-3.75, 11.0, 40.88], [3.22, 3.9, 39.09], [1.42, 2.33, 37.31], [-3.69, 10.98, 36.14], [-3.69, 10.98, 33.36], [1.42, 2.32, 32.2], [3.19, 3.92, 30.46], [-3.77, 11.09, 28.43], [1.13, 2.42, 27.34]], "largest_force_eV_per_A": 0.059}, "notes_on_the_results": {"warnings": ["Alone, the slab of CaIn₂P₂ has states deep in its gap, as a face that isn't fully reconstructed does. Its bare levels, the dipole and the work may therefore be far from a real surface's, and so may the line-up where the crystals hardly bond.", "The joined cell has next to no gap in r²SCAN, so the offsets depend on how the states there are filled."]}, "run_times": ["structure search with the learned potential PET-MAD and D3 (240 atoms): 929 s on 16 vCPUs (AMD EPYC).", "r²SCAN+rVV10 potentials and edges of a bulk crystal in our DFT code, 2 runs (5 to 10 atoms): 3 to 14 s each on 16 vCPUs (AMD EPYC, Intel Xeon).", "HSE06 band edges of a bulk crystal in our DFT code, 2 runs (5 to 10 atoms): 5 to 13 s each on 16 vCPUs (AMD EPYC, Intel Xeon).", "r²SCAN+rVV10 relaxation of a slab in our DFT code, 3 runs (90 to 240 atoms): 72 to 1,091 s each on 16 vCPUs (AMD EPYC).", "r²SCAN+rVV10 single point of a slab in our DFT code, 3 runs (90 to 240 atoms): 52 to 349 s each on 16 vCPUs (AMD EPYC)."]}